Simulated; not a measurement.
{"material": "Pcca BiGaO₃(010) on P6₃/mmc K₃P(10-10)", "family": "junctions of semiconductors and insulators", "design": {"substrate": "K3P", "film": "BiGaO3", "fit": 1}, "method": "One abrupt interface between two stoichiometric slabs in vacuum, at 0 K, with the film strained to the substrate. Indices are on the axes of each space group's standard setting. Each crystal was relaxed beforehand in r²SCAN+rVV10 in VASP. The learned potential PET-MAD ranked its faces and endings, and with D3 chose the arrangement, and but for magnetic metals and some other magnets set the film's thinning and inner displacements and each slab's far face, which DFT holds as they are. r²SCAN+rVV10 in our DFT code (PAW, 480 eV, dipole correction) relaxed up to 6 Å on each side of the interface, and the same atoms of each slab alone, for up to three pairs of endings. The values are those of the pair with the highest work of separation less the cost of its two cuts, which is the potential's less what the bare slabs gain in DFT. Band edges are those of the unstrained bulk crystals in HSE06, plus any spin–orbit shift, lined up by the atoms' potentials in each slab's middle, and followed to the interface along any field there. The spin–orbit shifts of BiGaO₃ are HSE06's own, on that build. They're how far the whole zone's edges move, against the mean potential, when the coupling is turned on.", "check_against_measurements": {"summary": "The valence offsets were compared with published measurements on 103 pairs, whatever face was measured, and the conduction offsets on 40, many of them derived from measured gaps. They were 0.91 and 0.93 eV off (root mean square). Half of the valence offsets were within 0.38 eV, but 19 missed by over 1 eV, and the worst by 3.9 eV. Sorted afterwards, those with a face that is said to be made neutral by a partly filled plane, or with a warning of a field, did no better than predicting no change, and those with a gap of over 6 eV were about 1.2 eV off. The work and the dipole are unchecked. About a fifth of the library was added after this comparison: most of its magnets, ordered alloys and semimetals, every crystal of over 24 atoms, and those with Pr, Nd or a noble gas.", "properties": {"valence offset": {"bar": "missed, with a mean error in a change of 0.92 eV, against a bar of 0.35 and 1.76 for predicting no change", "least_change_taken_as_resolved": "0.95 eV"}, "conduction offset": {"bar": "missed, with a mean error in a change of 0.70 eV, against a bar of 0.35 and 1.42 for predicting no change", "least_change_taken_as_resolved": "0.95 eV"}}}, "warnings": ["Nothing tests how far the two crystals would react in time, or whether this interface could be grown. Other faces, endings or oxygen contents can give very different values."], "caution": "Some of these results are doubtful; see the notes after them.", "substrate": {"formula": "K3P", "space_group": "P6_3/mmc", "lattice_lengths_A": [5.642, 5.642, 9.967], "face": "(10-10)", "cells_in_the_ending": 1, "outer_planes_before_relaxing": "K, K₂P at 1.6 Å (the cut goes through a plane of K₂, and leaves it partly filled, with K)", "on_the_relaxed_bare_face": "each element's outermost atom lies at a depth of 0.0 Å for K and 1.8 Å for P", "hse06_gap_eV": 0.87, "r2scan_rvv10_gap_without_spin_orbit_coupling_eV": 0.59, "spin_orbit_coupling_included": false, "bare_ionisation_energy_eV": 2.45, "bare_electron_affinity_eV": 1.58}, "film": {"formula": "BiGaO3", "space_group": "Pcca", "lattice_lengths_A": [5.413, 5.143, 9.878], "face": "(010)", "cells_in_the_ending": 1, "outer_planes_before_relaxing": "Bi₂, O₄ at 1.2 Å, O₂ at 1.9 Å, Ga₄ at 2.6 Å (the cut goes through a plane of Bi₄, and leaves it partly filled, with Bi₂)", "on_the_relaxed_bare_face": "each element's outermost atom lies at a depth of 0.0 Å for Bi, 0.6 Å for O and 2.1 Å for Ga", "note": "The lattice lengths are the unstrained crystal's, and the bare levels the strained film's.", "hse06_gap_eV": 2.87, "r2scan_rvv10_gap_without_spin_orbit_coupling_eV": 2.34, "spin_orbit_coupling_included": true, "bare_ionisation_energy_eV": 5.52, "bare_electron_affinity_eV": 2.65}, "fit": "1 cell of BiGaO₃(010) on 1 of K₃P(10-10), with [100] along [1-210], in 56.2 Å² and 120 atoms; the film is strained by +4.2% and +0.9% in the plane and −1.9% along its normal", "values": {"valence_offset_eV": -2.46, "conduction_offset_eV": -0.47, "work_of_separation_J_per_m2": 1.16, "shortest_distance_across_A": 2.54, "interface_dipole_eV": 0.6, "alignment": "staggered (type II), with the lower conduction edge in BiGaO₃ and the higher valence edge in K₃P"}, "standard_errors": {}, "definitions": {"valence_offset_eV": "The film's valence edge less the substrate's.", "conduction_offset_eV": "The film's conduction edge less the substrate's.", "work_of_separation_J_per_m2": "The energy to part the interface into two relaxed slabs, with the film still strained.", "shortest_distance_across_A": "The shortest distance between an atom of the substrate and one of the film.", "interface_dipole_eV": "How far joining raises the film's levels against the substrate's, from where a common vacuum level puts them."}, "search": ["the learned potential PET-MAD, with D3's dispersion, relaxed 32 placings, and has a work of separation of 1.20 J/m² for this one", "K₃P ends, before relaxing and in one cell of its face, in K, K₂P at 1.6 Å (the cut goes through a plane of K₂, and leaves it partly filled, with K)", "BiGaO₃ ends, before relaxing and in one cell of its face, in Bi₂, O₄ at 1.2 Å, O₂ at 1.9 Å, Ga₄ at 2.6 Å (the cut goes through a plane of Bi₄, and leaves it partly filled, with Bi₂)"], "other_endings": [], "bonding": "shortest distance across 2.54 Å (O–K, the film's atom first); contacts within 1.17 times their covalent radii and 0.7 Å of both atoms' shortest: O–K 14.2 per nm² at 2.54–3.00 Å, Bi–P 1.8 per nm² at 2.54 Å, Bi–K 1.8 per nm² at 3.44 Å", "structure": {"cell_A": [[5.642, 0.0, 0.0], [0.0, 9.967, 0.0], [0.0, 0.0, 60.48]], "symbols": "K K K P K K P K K K K P K K P K K K K P K K P K K K K P K K P K K K K P K K P K Bi Bi O O O O O O Ga Ga Ga Ga O O O O O O Bi Bi Bi Bi O O O O O O Ga Ga Ga Ga O O O O O O Bi Bi Bi Bi O O O O O O Ga Ga Ga Ga O O O O O O Bi Bi Bi Bi O O O O O O Ga Ga Ga Ga O O O O O O Bi Bi", "substrate_atoms": 40, "positions_from_the_learned_potential_A": [[2.83, 7.48, 7.84], [5.64, 4.24, 9.36], [5.64, 0.74, 9.36], [5.63, 7.47, 9.61], [2.81, 5.77, 11.16], [2.82, 9.18, 11.16], [2.82, 2.49, 10.99], [0.0, 7.47, 12.82], [5.64, 2.49, 12.66], [2.82, 4.18, 14.39], [2.82, 0.81, 14.39], [2.82, 7.48, 14.39], [0.0, 5.79, 16.02], [0.0, 9.16, 16.02], [0.0, 2.49, 16.02], [2.82, 7.48, 17.65], [2.82, 2.49, 17.65], [5.64, 4.18, 19.28], [5.64, 0.81, 19.28], [5.64, 7.48, 19.28], [2.82, 5.79, 20.91], [2.82, 9.16, 20.91], [2.82, 2.49, 20.91], [5.64, 7.48, 22.53], [5.64, 2.49, 22.53], [2.82, 4.18, 24.16], [2.82, 0.81, 24.16], [2.82, 7.48, 24.16], [0.0, 5.79, 25.79], [0.0, 9.16, 25.79], [0.0, 2.49, 25.79], [2.83, 7.9, 27.4], [2.8, 2.35, 27.39], [0.02, 3.93, 29.1], [5.63, 0.37, 29.66], [0.02, 7.23, 28.86], [2.89, 6.08, 30.04], [4.74, 8.52, 32.84], [2.78, 2.48, 30.5], [4.61, 3.57, 32.97], [4.71, 8.22, 52.64], [4.55, 3.24, 52.64], [4.02, 6.4, 52.01], [0.99, 8.0, 51.96], [5.24, 1.42, 52.01], [2.63, 3.01, 51.96], [3.65, 9.23, 51.02], [5.61, 4.25, 51.02], [4.81, 0.67, 50.42], [1.72, 3.6, 50.51], [1.9, 8.59, 50.51], [4.45, 5.65, 50.42], [2.97, 4.75, 49.71], [0.65, 9.74, 49.71], [2.65, 7.6, 49.13], [5.47, 6.51, 49.14], [0.97, 2.62, 49.13], [3.79, 1.53, 49.15], [4.62, 8.14, 47.96], [1.79, 6.0, 47.95], [1.83, 1.01, 47.95], [4.64, 3.16, 47.96], [3.77, 6.56, 46.79], [0.94, 7.66, 46.8], [5.49, 1.57, 46.8], [2.67, 2.69, 46.8], [3.22, 9.6, 46.14], [0.4, 4.62, 46.14], [4.63, 0.66, 45.43], [1.81, 3.6, 45.44], [1.81, 8.58, 45.44], [4.63, 5.65, 45.43], [3.22, 4.62, 44.73], [0.4, 9.6, 44.73], [2.67, 7.67, 44.07], [5.49, 6.56, 44.07], [0.95, 2.68, 44.07], [3.77, 1.57, 44.07], [4.63, 8.18, 42.91], [1.81, 6.04, 42.92], [1.81, 1.06, 42.91], [4.63, 3.2, 42.91], [3.77, 6.56, 41.75], [0.94, 7.66, 41.75], [5.49, 1.57, 41.75], [2.67, 2.69, 41.76], [3.22, 9.6, 41.1], [0.4, 4.62, 41.1], [4.63, 0.66, 40.39], [1.81, 3.6, 40.39], [1.81, 8.58, 40.39], [4.63, 5.65, 40.39], [3.22, 4.62, 39.68], [0.4, 9.6, 39.68], [2.67, 7.67, 39.03], [5.49, 6.56, 39.02], [0.95, 2.68, 39.03], [3.77, 1.57, 39.03], [4.68, 8.22, 37.89], [1.83, 6.04, 37.92], [1.81, 1.04, 37.88], [4.64, 3.21, 37.9], [3.77, 6.65, 36.72], [0.91, 7.54, 36.66], [5.5, 1.67, 36.62], [2.7, 2.62, 36.66], [3.17, 9.62, 36.14], [0.25, 4.51, 36.1], [4.58, 0.64, 35.35], [1.69, 3.52, 35.44], [1.77, 8.63, 35.4], [4.63, 5.69, 35.44], [2.96, 4.89, 34.85], [0.34, 9.57, 34.8], [2.43, 7.74, 33.91], [5.41, 6.13, 33.81], [1.34, 3.04, 33.72], [3.94, 1.24, 33.71], [1.79, 5.88, 33.31], [2.08, 1.31, 32.69]], "relaxed_positions_A": [[2.83, 7.48, 7.84], [5.64, 4.24, 9.36], [5.64, 0.74, 9.36], [5.63, 7.47, 9.61], [2.81, 5.77, 11.16], [2.82, 9.18, 11.16], [2.82, 2.49, 10.99], [0.0, 7.47, 12.82], [5.64, 2.49, 12.66], [2.82, 4.18, 14.39], [2.82, 0.81, 14.39], [2.82, 7.48, 14.39], [0.0, 5.79, 16.02], [0.0, 9.16, 16.02], [0.0, 2.49, 16.02], [2.82, 7.48, 17.65], [2.82, 2.49, 17.65], [5.64, 4.18, 19.28], [5.64, 0.81, 19.28], [5.64, 7.48, 19.28], [2.82, 5.79, 20.91], [2.82, 9.16, 20.91], [2.82, 2.49, 20.91], [5.64, 7.48, 22.53], [5.64, 2.49, 22.53], [2.82, 4.18, 24.16], [2.82, 0.81, 24.16], [2.82, 7.48, 24.16], [0.0, 5.79, 25.79], [0.0, 9.16, 25.79], [0.0, 2.49, 25.79], [2.83, 7.89, 27.41], [2.81, 2.34, 27.36], [0.02, 3.91, 29.03], [5.6, 0.39, 29.62], [0.02, 7.2, 28.94], [2.87, 6.01, 30.02], [4.76, 8.52, 32.79], [2.75, 2.48, 30.52], [4.62, 3.59, 32.91], [4.71, 8.22, 52.64], [4.56, 3.23, 52.65], [4.02, 6.4, 52.01], [1.0, 7.99, 51.96], [5.25, 1.42, 52.01], [2.63, 3.01, 51.96], [3.66, 9.23, 51.02], [5.61, 4.24, 51.02], [4.81, 0.66, 50.43], [1.72, 3.6, 50.52], [1.9, 8.59, 50.52], [4.46, 5.64, 50.43], [2.97, 4.75, 49.71], [0.65, 9.74, 49.71], [2.65, 7.6, 49.13], [5.47, 6.51, 49.15], [0.97, 2.61, 49.13], [3.8, 1.53, 49.15], [4.63, 8.14, 47.96], [1.8, 6.0, 47.96], [1.83, 1.01, 47.95], [4.64, 3.16, 47.96], [3.77, 6.56, 46.8], [0.95, 7.66, 46.8], [5.5, 1.57, 46.8], [2.67, 2.68, 46.8], [3.23, 9.6, 46.14], [0.4, 4.62, 46.15], [4.64, 0.66, 45.44], [1.81, 3.59, 45.44], [1.81, 8.58, 45.44], [4.64, 5.64, 45.44], [3.23, 4.62, 44.73], [0.4, 9.6, 44.73], [2.68, 7.67, 44.07], [5.5, 6.56, 44.07], [0.95, 2.68, 44.08], [3.77, 1.57, 44.08], [4.63, 8.18, 42.91], [1.81, 6.04, 42.92], [1.81, 1.06, 42.92], [4.63, 3.19, 42.91], [3.77, 6.56, 41.75], [0.95, 7.66, 41.75], [5.5, 1.57, 41.75], [2.67, 2.68, 41.76], [3.23, 9.6, 41.1], [0.4, 4.62, 41.1], [4.64, 0.66, 40.39], [1.81, 3.59, 40.39], [1.81, 8.58, 40.39], [4.64, 5.64, 40.39], [3.23, 4.62, 39.68], [0.4, 9.6, 39.68], [2.68, 7.67, 39.03], [5.5, 6.56, 39.03], [0.95, 2.68, 39.03], [3.77, 1.57, 39.03], [4.69, 8.21, 37.87], [1.84, 6.05, 37.9], [1.82, 1.05, 37.86], [4.66, 3.2, 37.89], [3.78, 6.65, 36.72], [0.93, 7.56, 36.67], [5.5, 1.67, 36.62], [2.69, 2.63, 36.66], [3.17, 9.63, 36.14], [0.26, 4.51, 36.12], [4.57, 0.65, 35.33], [1.7, 3.52, 35.43], [1.77, 8.64, 35.38], [4.63, 5.68, 35.43], [2.96, 4.89, 34.86], [0.32, 9.56, 34.82], [2.45, 7.73, 33.93], [5.43, 6.13, 33.84], [1.33, 3.05, 33.73], [3.94, 1.28, 33.73], [1.79, 5.89, 33.29], [2.07, 1.32, 32.67]], "largest_force_eV_per_A": 0.035}, "notes_on_the_results": {"warnings": ["K₃P's bare levels, and so the dipole, are those of its partly filled plane, and may be far from a real surface's. So may the line-up, where the crystals hardly bond.", "BiGaO₃'s bare levels, and so the dipole, are those of its partly filled plane, and may be far from a real surface's. So may the line-up, where the crystals hardly bond.", "The joined cell has rearranged, moving an atom of K in K₃P by 2.9 Å, and another search could end elsewhere.", "The crystals have begun to react or mix, and the values include that. These atoms have lost at least half of their shortest bonds to their own crystal, and are bonded to the other: 1 K of K₃P (from P to O).", "The comparison with measurements had no search of the whole zone, and took every spin–orbit shift from r²SCAN, so it doesn't test how the edges of BiGaO₃ are found here."]}, "run_times": ["structure search with the learned potential PET-MAD and D3 (120 atoms): 756 s on 16 vCPUs (AMD EPYC).", "r²SCAN+rVV10 potentials and edges of a bulk crystal in our DFT code, 2 runs (8 to 20 atoms): 7 s each on 16 vCPUs (AMD EPYC).", "HSE06 band edges of a bulk crystal in our DFT code (8 atoms): 8 s on 16 vCPUs (AMD EPYC).", "HSE06 band edges of a bulk crystal in our DFT code (20 atoms): 26 s on 60 vCPUs (AMD EPYC).", "r²SCAN+rVV10 relaxation of a slab in our DFT code, 3 runs (40 to 120 atoms): 26 to 437 s each on 16 vCPUs (AMD EPYC, Intel Xeon).", "r²SCAN+rVV10 single point of a slab in our DFT code, 3 runs (40 to 120 atoms): 17 to 147 s each on 16 vCPUs (AMD EPYC, Intel Xeon).", "HSE06 band edges of K₃P, at listed points and over the zone, in our DFT code (8 atoms): 12 s on 16 vCPUs (AMD EPYC).", "HSE06 band edges of BiGaO₃, at listed points and over the zone, in our DFT code (20 atoms): 25 s on 16 vCPUs (Intel Xeon).", "HSE06 band edges of BiGaO₃ over the zone, without and with spin–orbit coupling, each started from r²SCAN, in our DFT code (20 atoms): 312 s on 16 vCPUs (Intel Xeon)."]}